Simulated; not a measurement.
{"material": "amorphous Al₅₃Sr₃₀Si₁₇ oxide", "family": "silicate, aluminate and oxynitride glasses", "design": {"Al": 53, "Mg": 0, "Sr": 30, "La": 0, "Y": 0, "Sc": 0, "Ta": 0, "Ti": 0, "nitrogen": 0}, "nominal_atomic_percent": {"Al": 21.77, "Sr": 12.32, "Si": 6.98, "O": 58.93}, "method": "One small cell of this glass, which a learned potential quenched from the melt. r²SCAN in the DFT code relaxed the atoms without spin, in a cell whose volume the potential had set, and HSE06 was run on the result. A gap lies between a cell's highest filled and lowest empty levels at Γ, so tail and defect states count. The formation energy is from the elements' crystals and O₂ and N₂ molecules, with no correction. The quench is many orders of magnitude faster than any real melt's, and the glass has no hydrogen or pores, so a deposited film may be denser or lighter. This composition may crystallise or unmix when it is really melted.", "check_against_measurements": "None of these values has been checked against measurements.", "atoms_in_the_cell": {"Al": 18, "O": 49, "Si": 6, "Sr": 10}, "shows_crystalline_order": false, "formation_energy_ev_per_atom": -3.184, "r2scan_gap_ev": 4.033, "hse06_gap_ev": 5.054, "relaxation": {"converged": true, "steps": 7, "energy_change_ev": -0.084, "largest_force_left_ev_per_angstrom": 0.027}, "structure_from_the_learned_potential": {"cubic_cell_side_angstrom": 10.54, "positions_angstrom": {"Al": [[9.03, 1.814, 3.806], [6.715, 8.594, 0.777], [0.893, 8.757, 9.771], [3.551, 4.974, 4.214], [0.038, 7.185, 7.263], [8.508, 5.004, 8.737], [8.253, 1.878, 7.929], [6.077, 2.873, 3.203], [6.544, 10.403, 3.267], [3.192, 7.266, 6.33], [0.977, 1.223, 3.844], [6.016, 6.392, 10.117], [0.808, 1.12, 9.285], [4.506, 4.518, 1.282], [0.597, 5.784, 3.69], [4.167, 8.834, 9.116], [3.87, 2.104, 4.873], [10.515, 5.736, 0.391]], "O": [[0.245, 8.659, 8.158], [4.708, 3.568, 4.249], [6.875, 6.838, 1.052], [8.135, 9.513, 0.573], [5.351, 1.544, 5.644], [5.84, 10.327, 7.524], [2.169, 1.038, 8.17], [2.584, 3.598, 8.672], [10.351, 1.646, 2.58], [8.227, 0.296, 3.349], [4.538, 5.619, 10.485], [9.835, 5.76, 7.905], [6.323, 9.714, 4.972], [1.0, 2.466, 10.377], [5.858, 9.223, 2.177], [1.835, 4.722, 4.304], [2.682, 1.529, 3.76], [4.216, 7.987, 7.575], [6.911, 5.828, 8.71], [8.14, 3.583, 7.739], [5.537, 1.252, 2.917], [1.581, 6.663, 6.652], [3.336, 3.271, 0.762], [4.709, 2.134, 8.248], [9.838, 1.341, 8.402], [7.836, 0.931, 6.458], [10.342, 1.854, 5.085], [0.535, 10.356, 10.404], [0.936, 9.973, 4.224], [6.02, 3.812, 1.747], [9.76, 5.583, 4.816], [4.169, 5.973, 5.531], [9.261, 7.829, 6.125], [5.702, 8.162, 9.816], [1.545, 5.098, 10.495], [2.649, 8.598, 9.881], [2.766, 9.151, 2.466], [7.054, 1.396, 9.186], [4.654, 10.518, 9.75], [1.13, 7.463, 3.526], [10.488, 5.472, 2.123], [9.075, 4.885, 10.395], [8.283, 7.389, 3.576], [3.127, 8.482, 5.02], [3.002, 2.732, 6.291], [0.26, 7.483, 0.281], [7.176, 6.244, 5.604], [4.008, 5.603, 2.637], [7.745, 3.03, 3.766]], "Si": [[2.114, 3.623, 10.269], [2.053, 8.796, 3.853], [3.122, 2.301, 7.84], [8.617, 6.756, 5.026], [6.347, 0.376, 6.061], [5.586, 0.851, 8.786]], "Sr": [[8.108, 5.124, 2.224], [10.145, 10.26, 6.397], [5.575, 7.442, 3.82], [8.972, 1.166, 0.533], [6.745, 7.924, 7.376], [0.614, 4.09, 6.421], [9.758, 8.851, 2.254], [3.594, 0.633, 1.482], [2.683, 7.052, 1.147], [5.99, 4.332, 6.602]]}}, "structure_relaxed_by_dft": {"cubic_cell_side_angstrom": 10.54, "positions_angstrom": {"Al": [[9.034, 1.805, 3.79], [6.738, 8.569, 0.8], [0.893, 8.762, 9.747], [3.546, 4.976, 4.19], [0.048, 7.192, 7.251], [8.505, 5.008, 8.743], [8.237, 1.875, 7.947], [6.075, 2.872, 3.188], [6.559, 10.397, 3.269], [3.191, 7.255, 6.342], [0.968, 1.237, 3.823], [6.011, 6.382, 10.135], [0.787, 1.12, 9.294], [4.501, 4.526, 1.272], [0.603, 5.804, 3.677], [4.183, 8.807, 9.105], [3.873, 2.104, 4.865], [10.512, 5.754, 0.379]], "O": [[0.249, 8.679, 8.132], [4.703, 3.566, 4.232], [6.87, 6.81, 1.07], [8.153, 9.477, 0.567], [5.353, 1.555, 5.648], [5.802, 10.316, 7.516], [2.144, 1.048, 8.167], [2.598, 3.61, 8.665], [10.347, 1.641, 2.557], [8.239, 0.291, 3.318], [4.524, 5.625, 10.475], [9.81, 5.788, 7.899], [6.341, 9.724, 4.977], [0.981, 2.492, 10.343], [5.889, 9.195, 2.202], [1.834, 4.722, 4.282], [2.68, 1.528, 3.76], [4.263, 7.938, 7.574], [6.916, 5.851, 8.722], [8.098, 3.58, 7.769], [5.537, 1.244, 2.937], [1.585, 6.629, 6.66], [3.321, 3.282, 0.762], [4.69, 2.117, 8.261], [9.811, 1.317, 8.414], [7.819, 0.93, 6.473], [10.336, 1.85, 5.071], [0.537, 10.351, 10.409], [0.929, 9.986, 4.196], [6.012, 3.818, 1.741], [9.772, 5.59, 4.815], [4.162, 5.971, 5.515], [9.288, 7.849, 6.094], [5.713, 8.157, 9.835], [1.539, 5.116, 10.475], [2.653, 8.589, 9.848], [2.814, 9.14, 2.491], [7.034, 1.366, 9.196], [4.639, 10.501, 9.757], [1.144, 7.475, 3.533], [10.477, 5.531, 2.114], [9.066, 4.9, 10.398], [8.256, 7.37, 3.582], [3.089, 8.501, 5.069], [3.008, 2.725, 6.291], [0.261, 7.499, 0.263], [7.201, 6.255, 5.653], [4.026, 5.625, 2.633], [7.752, 3.02, 3.717]], "Si": [[2.108, 3.64, 10.262], [2.058, 8.804, 3.865], [3.109, 2.301, 7.844], [8.629, 6.758, 5.028], [6.332, 0.376, 6.07], [5.566, 0.833, 8.785]], "Sr": [[8.125, 5.099, 2.213], [10.162, 10.266, 6.374], [5.591, 7.416, 3.831], [8.944, 1.121, 0.565], [6.843, 7.944, 7.439], [0.659, 4.147, 6.425], [9.766, 8.811, 2.26], [3.591, 0.624, 1.503], [2.671, 7.062, 1.142], [5.947, 4.381, 6.647]]}}, "run_times": ["a learned potential's quench at 7 K/ps in LAMMPS, 4 melts to a run, 4 runs (397 to 404 atoms): 3,441 to 3,460 s each on 4 vCPUs (AMD EPYC).", "a learned potential's quench of 6 small cells in LAMMPS (83 atoms): 175 s on 4 vCPUs (AMD EPYC).", "r²SCAN relaxation, 6 runs (80 to 83 atoms): 26 to 61 s each on 16 vCPUs (AMD EPYC, Intel Xeon).", "r²SCAN single point, 6 runs (80 to 83 atoms): 9 to 11 s each on 16 vCPUs (AMD EPYC).", "HSE06 single point, 6 runs (80 to 83 atoms): 20 to 25 s each on 16 vCPUs (AMD EPYC)."]}